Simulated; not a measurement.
{"formula": "ZrAu2Zn", "space_group": "Pmmn", "property": "Bader charges", "method": {"name": "r²SCAN, with Bader's analysis of the density", "program": "our DFT code", "known_error": "In our tests on over 100 crystals, our DFT code's and VASP's mean charges of an element differed by 0.01 e in the median, and by about 0.3 e at most, in perchlorates, where our DFT code's match a calculation with all the electrons."}, "notes": ["A Bader charge is not an oxidation state: in a salt it's usually smaller, and in an alloy it also counts how the atoms share the space.", "Our own script averages the atoms' charges, and gives any maximum of the density on a bond between two like atoms of a non-metal or metalloid to those atoms.", "Electrons between the atoms, as in an electride, count as an atom's unless the density has a maximum there.", "The values leave out spin–orbit coupling."], "structure": {"origin_choice": 2, "cell": {"a": 4.677, "b": 6.468, "c": 4.696}, "sites": [["Zr", "2a", 0.25, 0.25, 0.2245], ["Au", "4e", 0.25, 0.5002, 0.7212], ["Zn", "2b", 0.25, 0.75, 0.2293]], "relaxed_in": "r²SCAN", "starting_structure": "a guess, made by putting other elements into another crystal's structure, and relaxing or resizing it with learned potentials"}, "values": {"mean_charges_e": {"Zr": 1.8, "Au": -1.07, "Zn": 0.35}, "mean_basin_volumes_Å3": {"Zr": 13.2, "Au": 22.3, "Zn": 13.3}}, "ground_state": {"method": "r²SCAN", "program": "our DFT code", "energy_above_hull_meV_per_atom": 0, "magnetic_order": "none"}, "run_times": {"this_property": ["Our DFT code, r²SCAN single point with Bader charges (8 atoms, 640 k-points): 48 s on 4 vCPUs (Intel Xeon)."]}}